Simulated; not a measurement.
{"material": "I4/mcm Zr₂Ni(101) on I-42m Cu₂ZnGeSe₄(101)", "family": "metals on semiconductors and insulators", "design": {"substrate": "Cu2ZnGeSe4", "film": "Zr2Ni", "fit": 1}, "method": "One abrupt interface between two stoichiometric slabs in vacuum, at 0 K, with the film strained to the substrate. Indices are on the axes of each space group's standard setting. Each crystal was relaxed beforehand in r²SCAN+rVV10 in VASP. The learned potential PET-MAD ranked its faces and endings, and with D3 chose the arrangement, and but for magnetic metals and some other magnets set the film's thinning and inner displacements and each slab's far face, which DFT holds as they are. r²SCAN+rVV10 in our DFT code (PAW, 480 eV, dipole correction) relaxed up to 6 Å on each side of the interface, and the same atoms of each slab alone, for up to three pairs of endings. The values are those of the pair with the highest work of separation less the cost of its two cuts, which is the potential's less what the bare slabs gain in DFT. Band edges are those of the unstrained bulk crystals in HSE06, plus any spin–orbit shift from r²SCAN in VASP, lined up by the atoms' potentials in each slab's middle, and followed to the interface along any field there.", "check_against_measurements": {"summary": "The barriers were compared with published measurements on 249 pairs, whatever face was measured and with a pair's two barriers related by its measured gap, and were 0.45 eV off for electrons and 0.53 for holes (root mean square), with the largest misses on wide gaps. Their differences between two substrates under one metal beat predicting none, though for electrons only narrowly without the gaps of over 5 eV, but those between two metals on one substrate didn't: they were 0.44 eV off against 0.38, though 70% of those measured at 0.2 eV or more had the right sign. The works were compared with those of 62 pairs, mostly from liquid drops on ceramics or glass and then raised by 28% (the median by which the solid metals' calculated surface energies exceed their liquids' measured surface tensions), and were 0.76 J/m² too high on average, most of all on nitrides, SiC and diamond, and their differences were worse than predicting none (1.04 against 0.54 J/m²). The dipole is unchecked. Where two metals' barriers were calculated to differ by 0.65 eV or more, the measured difference was typically a third of that, so a ranking of metals is the calculation's, and may not hold in real contacts. The 25 electron barriers that were calculated at 0.6 eV or less, with 1.5 eV or more for holes, were 0.5 eV too low on average. About a fifth of the library was added after this comparison: most of its magnets, ordered alloys and semimetals, every crystal of over 24 atoms, and those with Pr, Nd or a noble gas. Eleven electron barriers with those metals, seven of them Cr's, were then 0.77 eV off, or 0.43 without Cr on BN, which was 2.2 eV too low. Three more were stopped unfinished.", "properties": {"electron barrier": {"bar": "missed, with an error in a change of substrate of 0.63 eV, against a bar of 0.40 and 1.31 for predicting no change", "least_change_taken_as_resolved": "0.65 eV"}, "hole barrier": {"bar": "missed, with an error in a change of substrate of 0.80 eV, against a bar of 0.40 and 1.71 for predicting no change", "least_change_taken_as_resolved": "0.8 eV"}}, "failed": {"a barrier's change between two metals on one substrate": "an error of 0.44 eV, against a bar of 0.40 and 0.38 for predicting no change", "work of separation": "an error in a change of 1.04 J/m², against a bar of 0.45 and 0.54 for predicting no change"}}, "known_limit": "Against measurements of liquid metals on crystals with a gap, this method's works of separation did worse than predicting no change. They are those of ideal, clean faces, and can be many times the measured ones, above all on diamond, SiC and nitrides. Our DFT code often warns that a k-mesh, which is shifted off Γ, lacks the crystal's symmetry. For 107 bulk crystals with that warning, the HSE06 gaps were within 0.1 eV of VASP's. Its effect on the slabs is untested.", "warnings": ["Nothing tests how far the two crystals would react in time, or whether this interface could be grown. Other faces, endings or oxygen contents can give very different values."], "caution": "Some of these results are doubtful; see the notes after them.", "substrate": {"formula": "Cu2ZnGeSe4", "space_group": "I-42m", "lattice_lengths_A": [5.562, 5.562, 11.136], "face": "(101)", "cells_in_the_ending": 1, "outer_planes_before_relaxing": "Se, Ge at 0.6 Å, Se at 1.2 Å, Cu at 1.8 Å", "on_the_relaxed_bare_face": "each element's outermost atom lies at a depth of 0.0 Å for Se, 1.1 Å for Ge, 1.7 Å for Cu and 3.0 Å for Zn", "hse06_gap_eV": 0.8, "r2scan_rvv10_gap_without_spin_orbit_coupling_eV": 0.11, "spin_orbit_coupling_included": true, "bare_ionisation_energy_eV": 5.71, "bare_electron_affinity_eV": 4.92}, "film": {"formula": "Zr2Ni", "space_group": "I4/mcm", "lattice_lengths_A": [6.451, 6.451, 5.235], "face": "(101)", "cells_in_the_ending": 1, "outer_planes_before_relaxing": "Zr, Ni at 0.3 Å, Zr at 0.7 Å, Zr at 2.0 Å", "on_the_relaxed_bare_face": "each element's outermost atom lies at a depth of 0.0 Å for Zr and 0.4 Å for Ni", "note": "The lattice lengths are the unstrained crystal's, and the bare levels the strained film's.", "bare_work_function_eV": 3.6}, "fit": "4 cells of Zr₂Ni(101) on 3 of Cu₂ZnGeSe₄(101), with [1-3-1] along [1-3-1], in 103.8 Å² and 192 atoms; the film is strained by +0.2% and −3.3% in the plane and +1.9% along its normal", "values": {"electron_barrier_eV": -0.07, "hole_barrier_eV": 0.87, "work_of_separation_J_per_m2": 3.43, "shortest_distance_across_A": 2.29, "interface_dipole_eV": -1.25}, "standard_errors": {"electron_barrier_eV": 0.2, "hole_barrier_eV": 0.2, "interface_dipole_eV": 0.2}, "definitions": {"electron_barrier_eV": "The substrate's conduction edge less the Fermi level.", "hole_barrier_eV": "The Fermi level less the substrate's valence edge.", "work_of_separation_J_per_m2": "The energy to part the interface into two relaxed slabs, with the film still strained.", "shortest_distance_across_A": "The shortest distance between an atom of the substrate and one of the film.", "interface_dipole_eV": "How far joining raises the film's levels against the substrate's, from where a common vacuum level puts them.", "standard_errors": "Rough allowances for tied endings, a field in a slab, charge in r²SCAN's bands or a semimetal's gap on the k-mesh. They aren't statistical, and leave out the method's own error."}, "search": ["the learned potential PET-MAD, with D3's dispersion, relaxed 64 placings of 2 pairs of endings, and has a work of separation of 3.68 J/m² for this one", "Cu₂ZnGeSe₄ ends, before relaxing and in one cell of its face, in Se, Ge at 0.6 Å, Se at 1.2 Å, Cu at 1.8 Å", "Zr₂Ni ends, before relaxing and in one cell of its face, in Zr, Ni at 0.3 Å, Zr at 0.7 Å, Zr at 2.0 Å"], "other_endings": ["in the same DFT with Cu₂ZnGeSe₄ ending in Cu, Se at 0.6 Å, Zn at 1.2 Å, Se at 1.9 Å, which ranks 0.51 J/m² behind: electron barrier 0.48 eV, hole barrier 0.32 eV, dipole −1.81 eV and work of separation 2.93 J/m², with a bare ionisation energy of 5.73 eV for Cu₂ZnGeSe₄ and Ni–Zn nearest across (its joined cell's furthest atom, of Cu, moved 2.85 Å; less sure, for charge in r²SCAN's own bands, a rearranged joined cell and the start of a reaction or of mixing)"], "bonding": "shortest distance across 2.29 Å (Ni–Ge, the film's atom first); contacts within 1.17 times their covalent radii and 0.7 Å of both atoms' shortest: Ni–Ge 2.9 per nm² at 2.29–2.50 Å, Ni–Se 4.8 per nm² at 2.33–2.71 Å, Zr–Se 23.1 per nm² at 2.57–3.13 Å, Zr–Ge 8.7 per nm² at 2.63–2.93 Å, Zr–Cu 3.9 per nm² at 3.01–3.38 Å", "structure": {"cell_A": [[8.342, 6.224, 0.0], [-8.342, 6.224, 0.0], [0.0, 0.0, 50.4]], "symbols": "Cu Se Zn Se Cu Se Ge Se Cu Se Zn Se Cu Se Ge Se Cu Se Zn Se Cu Se Ge Se Cu Se Zn Se Cu Se Ge Se Cu Se Zn Se Cu Se Ge Se Cu Se Zn Se Cu Se Ge Se Cu Se Zn Se Cu Se Ge Se Cu Se Zn Se Cu Se Ge Se Cu Se Zn Se Cu Se Ge Se Cu Se Zn Se Cu Se Ge Se Cu Se Zn Se Cu Se Ge Se Cu Se Zn Se Cu Se Ge Se Cu Se Zn Se Cu Se Ge Se Cu Se Zn Se Cu Se Ge Se Cu Se Zn Se Cu Se Ge Se Zr Ni Zr Zr Ni Zr Zr Ni Zr Zr Ni Zr Zr Ni Zr Zr Ni Zr Zr Ni Zr Zr Ni Zr Zr Ni Zr Zr Ni Zr Zr Ni Zr Zr Ni Zr Zr Ni Zr Zr Ni Zr Zr Ni Zr Zr Ni Zr Zr Ni Zr Zr Ni Zr Zr Ni Zr Zr Ni Zr Zr Ni Zr Zr Ni Zr Zr Ni Zr Zr Ni Zr", "substrate_atoms": 120, "positions_from_the_learned_potential_A": [[0.18, 9.28, 8.08], [1.6, 10.78, 7.26], [3.21, 5.93, 8.73], [-1.49, 8.21, 9.15], [2.42, 10.12, 9.41], [-4.3, 5.6, 10.21], [0.01, 7.55, 10.9], [1.36, 9.44, 11.47], [-0.07, 11.28, 12.04], [-1.36, 6.81, 12.72], [2.78, 8.73, 13.35], [-4.14, 4.43, 13.97], [-0.0, 6.24, 14.59], [1.36, 8.08, 15.26], [-0.0, 9.97, 15.84], [-6.98, 5.65, 16.41], [2.78, 7.48, 17.08], [-1.36, 9.3, 17.7], [-5.56, 4.99, 18.32], [1.42, 6.91, 18.95], [-0.0, 8.73, 19.57], [1.36, 10.56, 20.23], [2.78, 6.24, 20.81], [-1.42, 8.13, 21.39], [2.78, 9.97, 22.05], [-4.14, 5.56, 22.67], [-0.0, 7.48, 23.3], [1.42, 9.4, 23.92], [-0.0, 11.21, 24.54], [-1.42, 6.82, 25.21], [2.78, 8.72, 25.79], [-4.2, 4.41, 26.43], [0.02, 6.39, 27.01], [1.58, 8.01, 27.76], [-0.06, 9.68, 28.23], [-7.26, 5.54, 28.83], [2.88, 7.36, 29.67], [-2.74, 3.45, 30.61], [-5.35, 5.81, 30.29], [2.48, 8.92, 31.52], [2.96, 3.06, 8.08], [4.38, 4.56, 7.26], [-2.36, 5.93, 8.73], [1.29, 1.98, 9.15], [5.2, 3.89, 9.41], [6.82, 5.6, 10.21], [-5.55, 7.55, 10.9], [4.14, 3.21, 11.47], [2.71, 5.06, 12.04], [-6.92, 6.81, 12.72], [-2.78, 8.73, 13.35], [-1.36, 10.65, 13.97], [-5.56, 6.24, 14.59], [-4.2, 8.08, 15.26], [2.78, 3.75, 15.84], [4.14, 5.65, 16.41], [-2.78, 7.48, 17.08], [1.42, 3.07, 17.7], [5.56, 4.99, 18.32], [-4.14, 6.91, 18.95], [2.78, 2.5, 19.57], [4.14, 4.34, 20.23], [-2.78, 6.24, 20.81], [1.36, 1.91, 21.39], [-2.78, 9.97, 22.05], [6.98, 5.56, 22.67], [-5.56, 7.48, 23.3], [4.2, 3.18, 23.92], [2.78, 4.99, 24.54], [-6.98, 6.82, 25.21], [-2.78, 8.72, 25.79], [-1.38, 10.57, 26.41], [-5.61, 6.2, 27.1], [-4.24, 8.12, 27.62], [2.69, 3.82, 28.1], [4.23, 5.62, 28.62], [-3.4, 6.76, 29.34], [-0.84, 9.04, 30.5], [3.61, 5.42, 30.91], [-3.68, 7.66, 31.68], [-2.6, 3.06, 8.08], [-1.18, 4.56, 7.26], [-7.92, 5.93, 8.73], [4.07, 8.21, 9.15], [-0.37, 3.89, 9.41], [1.26, 5.6, 10.21], [5.57, 7.55, 10.9], [-1.42, 3.21, 11.47], [-2.85, 5.06, 12.04], [4.2, 6.81, 12.72], [-0.0, 2.51, 13.35], [1.42, 4.43, 13.97], [5.56, 6.24, 14.59], [-1.42, 1.85, 15.26], [-2.78, 3.75, 15.84], [-1.42, 5.65, 16.41], [-0.0, 1.26, 17.08], [4.2, 9.3, 17.7], [-0.0, 4.99, 18.32], [6.98, 6.91, 18.95], [-2.78, 2.5, 19.57], [-1.42, 4.34, 20.23], [-0.0, 0.01, 20.81], [4.14, 8.13, 21.39], [-0.0, 3.74, 22.05], [1.42, 5.56, 22.67], [5.56, 7.48, 23.3], [-1.36, 3.18, 23.92], [-2.78, 4.99, 24.54], [4.14, 6.82, 25.21], [-0.0, 2.5, 25.79], [1.25, 4.46, 26.3], [5.73, 6.32, 26.87], [-1.35, 1.89, 27.69], [-2.51, 4.01, 28.18], [-1.25, 5.94, 28.96], [-0.18, 1.11, 29.7], [1.35, 2.89, 30.05], [0.48, 4.54, 31.62], [6.78, 6.11, 31.51], [-4.08, 9.01, 43.14], [-1.55, 3.79, 42.8], [-3.29, 5.83, 42.53], [-1.66, 7.83, 41.18], [-3.31, 9.89, 40.85], [-0.85, 4.76, 40.5], [-3.29, 5.8, 39.13], [-2.91, 8.41, 38.75], [-0.39, 7.4, 38.42], [-0.89, 4.8, 37.04], [-2.51, 6.88, 36.69], [-2.07, 9.48, 36.33], [-0.45, 7.39, 34.79], [-2.15, 5.37, 34.49], [-3.74, 7.39, 34.4], [-2.07, 9.57, 32.82], [-1.61, 3.93, 32.58], [-1.26, 6.52, 31.62], [0.09, 5.9, 43.14], [-5.72, 6.9, 42.8], [0.88, 2.72, 42.53], [2.51, 4.72, 41.18], [0.86, 6.78, 40.85], [-5.02, 7.87, 40.5], [0.88, 2.69, 39.13], [1.26, 5.29, 38.75], [3.78, 4.28, 38.42], [-5.04, 7.88, 37.08], [1.65, 3.77, 36.72], [2.02, 6.41, 36.33], [3.76, 4.29, 35.07], [2.06, 2.21, 34.6], [0.41, 4.31, 34.36], [2.02, 6.43, 32.85], [-5.85, 6.86, 32.54], [2.85, 3.28, 32.31], [6.35, 7.46, 43.14], [0.54, 8.46, 42.8], [-1.2, 10.5, 42.53], [-7.92, 6.28, 41.18], [-1.22, 2.11, 40.85], [1.23, 9.43, 40.5], [-1.21, 10.47, 39.13], [-0.83, 0.63, 38.75], [-6.65, 5.84, 38.42], [1.2, 9.46, 37.03], [-0.39, 11.57, 36.68], [-0.01, 1.73, 36.34], [-6.66, 5.83, 34.8], [-0.05, 10.07, 34.52], [6.79, 5.99, 34.38], [0.04, 1.81, 32.61], [0.37, 8.53, 32.55], [0.82, 11.1, 31.77], [2.17, 10.57, 43.14], [4.71, 5.34, 42.8], [2.97, 7.39, 42.53], [-3.75, 3.17, 41.18], [-5.39, 5.22, 40.85], [5.4, 6.31, 40.5], [2.96, 7.36, 39.13], [-5.0, 3.74, 38.75], [-2.48, 2.73, 38.42], [5.4, 6.35, 37.07], [3.73, 8.46, 36.69], [-4.21, 4.81, 36.32], [-2.49, 2.77, 34.9], [4.15, 6.95, 34.69], [2.48, 9.03, 34.31], [-4.18, 4.75, 32.6], [4.69, 5.32, 32.93], [4.85, 7.83, 32.22]], "relaxed_positions_A": [[0.18, 9.28, 8.08], [1.6, 10.78, 7.26], [3.21, 5.93, 8.73], [-1.49, 8.21, 9.15], [2.42, 10.12, 9.41], [-4.3, 5.6, 10.21], [0.01, 7.55, 10.9], [1.36, 9.44, 11.47], [-0.07, 11.28, 12.04], [-1.36, 6.81, 12.72], [2.78, 8.73, 13.35], [-4.14, 4.43, 13.97], [0.0, 6.24, 14.59], [1.36, 8.08, 15.26], [0.0, 9.97, 15.84], [-6.98, 5.65, 16.41], [2.78, 7.48, 17.08], [-1.36, 9.3, 17.7], [-5.56, 4.99, 18.32], [1.42, 6.91, 18.95], [0.0, 8.73, 19.57], [1.36, 10.56, 20.23], [2.78, 6.24, 20.81], [-1.42, 8.13, 21.39], [2.78, 9.97, 22.05], [-4.14, 5.56, 22.67], [0.0, 7.48, 23.3], [1.42, 9.4, 23.92], [0.0, 11.21, 24.54], [-1.42, 6.82, 25.21], [2.78, 8.72, 25.79], [-4.19, 4.4, 26.42], [0.02, 6.4, 27.03], [1.6, 7.99, 27.76], [-0.01, 9.7, 28.27], [-7.21, 5.55, 28.83], [2.94, 7.37, 29.71], [-2.76, 3.44, 30.62], [-5.28, 5.77, 30.32], [2.47, 8.93, 31.57], [2.96, 3.06, 8.08], [4.38, 4.56, 7.26], [-2.36, 5.93, 8.73], [1.29, 1.98, 9.15], [5.2, 3.89, 9.41], [6.82, 5.6, 10.21], [-5.55, 7.55, 10.9], [4.14, 3.21, 11.47], [2.71, 5.06, 12.04], [-6.92, 6.81, 12.72], [-2.78, 8.73, 13.35], [-1.36, 10.65, 13.97], [-5.56, 6.24, 14.59], [-4.2, 8.08, 15.26], [2.78, 3.75, 15.84], [4.14, 5.65, 16.41], [-2.78, 7.48, 17.08], [1.42, 3.07, 17.7], [5.56, 4.99, 18.32], [-4.14, 6.91, 18.95], [2.78, 2.5, 19.57], [4.14, 4.34, 20.23], [-2.78, 6.24, 20.81], [1.36, 1.91, 21.39], [-2.78, 9.97, 22.05], [6.98, 5.56, 22.67], [-5.56, 7.48, 23.3], [4.2, 3.18, 23.92], [2.78, 4.99, 24.54], [-6.98, 6.82, 25.21], [-2.78, 8.72, 25.79], [-1.37, 10.56, 26.41], [-5.6, 6.21, 27.07], [-4.22, 8.11, 27.6], [2.68, 3.8, 28.1], [4.23, 5.56, 28.64], [-3.4, 6.7, 29.29], [-0.81, 9.03, 30.51], [3.59, 5.38, 30.93], [-3.66, 7.66, 31.68], [-2.6, 3.06, 8.08], [-1.18, 4.56, 7.26], [-7.92, 5.93, 8.73], [4.07, 8.21, 9.15], [-0.37, 3.89, 9.41], [1.26, 5.6, 10.21], [5.57, 7.55, 10.9], [-1.42, 3.21, 11.47], [-2.85, 5.06, 12.04], [4.2, 6.81, 12.72], [0.0, 2.51, 13.35], [1.42, 4.43, 13.97], [5.56, 6.24, 14.59], [-1.42, 1.85, 15.26], [-2.78, 3.75, 15.84], [-1.42, 5.65, 16.41], [0.0, 1.26, 17.08], [4.2, 9.3, 17.7], [0.0, 4.99, 18.32], [6.98, 6.91, 18.95], [-2.78, 2.5, 19.57], [-1.42, 4.34, 20.23], [0.0, 0.01, 20.81], [4.14, 8.13, 21.39], [0.0, 3.74, 22.05], [1.42, 5.56, 22.67], [5.56, 7.48, 23.3], [-1.36, 3.18, 23.92], [-2.78, 4.99, 24.54], [4.14, 6.82, 25.21], [0.0, 2.5, 25.79], [1.25, 4.47, 26.28], [5.72, 6.31, 26.88], [-1.36, 1.9, 27.67], [-2.49, 4.02, 28.2], [-1.23, 5.92, 28.96], [-0.19, 1.1, 29.69], [1.36, 2.87, 30.04], [0.5, 4.54, 31.61], [6.79, 6.11, 31.47], [-4.11, 9.02, 43.16], [-1.57, 3.79, 42.82], [-3.31, 5.83, 42.55], [-1.69, 7.84, 41.2], [-3.33, 9.89, 40.87], [-0.88, 4.76, 40.53], [-3.32, 5.81, 39.15], [-2.94, 8.41, 38.77], [-0.42, 7.4, 38.44], [-0.9, 4.79, 37.07], [-2.5, 6.91, 36.7], [-2.09, 9.53, 36.34], [-0.44, 7.4, 34.86], [-2.14, 5.42, 34.52], [-3.73, 7.43, 34.39], [-2.06, 9.6, 32.82], [-1.62, 3.94, 32.59], [-1.22, 6.52, 31.71], [0.06, 5.91, 43.16], [-5.74, 6.9, 42.82], [0.86, 2.72, 42.55], [2.48, 4.73, 41.2], [0.84, 6.78, 40.87], [-5.05, 7.87, 40.53], [0.85, 2.7, 39.15], [1.23, 5.3, 38.77], [3.76, 4.29, 38.44], [-5.04, 7.86, 37.09], [1.65, 3.77, 36.74], [2.02, 6.42, 36.37], [3.73, 4.27, 35.07], [2.01, 2.18, 34.6], [0.4, 4.34, 34.37], [2.01, 6.38, 32.9], [-5.84, 6.84, 32.51], [2.85, 3.23, 32.36], [6.32, 7.46, 43.16], [0.52, 8.46, 42.82], [-1.23, 10.5, 42.55], [-7.95, 6.28, 41.2], [-1.25, 2.11, 40.87], [1.21, 9.43, 40.53], [-1.23, 10.47, 39.15], [-0.85, 0.63, 38.77], [-6.67, 5.84, 38.44], [1.2, 9.47, 37.05], [-0.4, 11.6, 36.68], [-0.02, 1.76, 36.34], [-6.65, 5.81, 34.83], [-0.08, 10.12, 34.53], [6.78, 6.02, 34.36], [-0.01, 1.83, 32.6], [0.39, 8.51, 32.59], [0.84, 11.1, 31.79], [2.15, 10.58, 43.16], [4.69, 5.35, 42.82], [2.95, 7.39, 42.55], [-3.77, 3.17, 41.2], [-5.42, 5.22, 40.87], [5.38, 6.32, 40.53], [2.94, 7.36, 39.15], [-5.02, 3.74, 38.77], [-2.5, 2.73, 38.44], [5.39, 6.35, 37.09], [3.74, 8.48, 36.72], [-4.21, 4.84, 36.33], [-2.52, 2.77, 34.91], [4.13, 6.95, 34.71], [2.48, 9.02, 34.33], [-4.14, 4.74, 32.7], [4.67, 5.31, 32.95], [4.82, 7.81, 32.24]], "largest_force_eV_per_A": 0.026}, "notes_on_the_results": {"warnings": ["The Fermi level has reached r²SCAN's own conduction band, whose carriers hold it back, so the barriers are less sure. The edges are read just behind the relaxed atoms.", "A negative barrier's size isn't reliable, since the edges were corrected after the charge had settled, and the k-mesh misses the band's extremum. It means that there is little or no barrier, and that the other is about the gap.", "The joined cell has rearranged, moving an atom of Se in Cu₂ZnGeSe₄ by 2.3 Å, and another search could end elsewhere.", "The crystals have begun to react or mix, and the values include that. These atoms have lost at least half of their shortest bonds to their own crystal, and are bonded to the other: 2 Se of Cu₂ZnGeSe₄ (from Cu to Ni), 1 Se of Cu₂ZnGeSe₄ (from Ge to Ni), 2 Ge of Cu₂ZnGeSe₄ (from Se to Ni) and 1 Se of Cu₂ZnGeSe₄ (from Ge to Zr)."]}, "run_times": ["structure search with the learned potential PET-MAD and D3 (192 atoms): 586 s on 16 vCPUs (AMD EPYC).", "r²SCAN+rVV10 potentials and edges of a bulk crystal in our DFT code (8 atoms): 9 s on 16 vCPUs (Intel Xeon).", "HSE06 band edges of a bulk crystal in our DFT code (8 atoms): 12 s on 16 vCPUs (AMD EPYC).", "r²SCAN+rVV10 relaxation of a slab in our DFT code, 5 runs (72 to 192 atoms): 111 to 1,105 s each on 16 vCPUs (AMD EPYC, Intel Xeon).", "r²SCAN+rVV10 single point of a slab in our DFT code, 2 runs (192 atoms): 561 to 793 s each on 60 vCPUs (AMD EPYC).", "r²SCAN+rVV10 single point of a slab in our DFT code, 3 runs (72 to 120 atoms): 99 to 343 s each on 16 vCPUs (AMD EPYC)."]}